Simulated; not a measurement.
{"material": "P-3m1 CaZn₂As₂(0001) on F-43m GaAs(111)B", "family": "junctions of semiconductors and insulators", "design": {"substrate": "GaAs", "film": "CaZn2As2", "fit": 1}, "method": "One abrupt interface between two stoichiometric slabs in vacuum, at 0 K, with the film strained to the substrate. Each crystal was relaxed beforehand in r²SCAN+rVV10 in VASP. The learned potential PET-MAD ranked its faces and endings, and with D3 chose the arrangement, and but for a ferromagnet set the film's thinning and inner displacements and each slab's far face, which DFT holds as they are. r²SCAN+rVV10 in our DFT code (PAW, 480 eV, dipole correction) relaxed up to 6 Å on each side of the interface, and the same atoms of each slab alone, for up to three pairs of endings. The values are those of the pair with the highest work of separation less what its two cuts cost in the potential. Band edges are those of the unstrained bulk crystals in HSE06, plus any spin–orbit shift from r²SCAN in VASP, lined up by the atoms' potentials in each slab's middle, and followed to the interface along any field there.", "check_against_measurements": {"summary": "The valence offsets were compared with published measurements on 103 pairs, whatever face was measured, and the conduction offsets on 40, many of them derived from measured gaps. They were 0.91 and 0.93 eV off (root mean square). Half of the valence offsets were within 0.38 eV, but 19 missed by over 1 eV, and the worst by 3.9 eV. Sorted afterwards, those with a face that is said to be made neutral by a partly filled plane, or with a warning of a field, did no better than predicting no change, and those with a gap of over 6 eV were about 1.2 eV off. The work and the dipole are unchecked. About a fifth of the library was added after this comparison: most of its magnets, ordered alloys and semimetals, every crystal of over 24 atoms, and those with Pr, Nd or a noble gas.", "properties": {"valence offset": {"bar": "missed, with a mean error in a change of 0.92 eV, against a bar of 0.35 and 1.76 for predicting no change", "least_change_taken_as_resolved": "0.95 eV"}, "conduction offset": {"bar": "missed, with a mean error in a change of 0.70 eV, against a bar of 0.35 and 1.42 for predicting no change", "least_change_taken_as_resolved": "0.95 eV"}}}, "warnings": ["Nothing tests whether the two crystals would react, or whether this interface could be grown. Other faces, endings or oxygen contents can give very different values."], "caution": "Some of these results are doubtful; see the notes after them.", "substrate": {"formula": "GaAs", "space_group": "F-43m", "lattice_lengths_A": [5.65, 5.65, 5.65], "face": "(111)B", "cells_in_the_ending": 4, "outer_planes_before_relaxing": "Ga, As₄ at 2.4 Å", "hse06_gap_eV": 1.31, "spin_orbit_coupling_included": true, "bare_ionisation_energy_eV": 4.86, "bare_electron_affinity_eV": 3.55}, "film": {"formula": "CaZn2As2", "space_group": "P-3m1", "lattice_lengths_A": [4.134, 4.134, 6.963], "face": "(0001)", "cells_in_the_ending": 1, "outer_planes_before_relaxing": "Zn, As at 0.8 Å, Ca at 2.6 Å", "hse06_gap_eV": 1.21, "spin_orbit_coupling_included": true, "bare_ionisation_energy_eV": 4.38, "bare_electron_affinity_eV": 3.17}, "fit": "4 cells of CaZn₂As₂(0001) on 4 of GaAs(111)B, with [2-1-10] along [10-1], in 55.3 Å² and 136 atoms; the film is strained by −3.4% and −3.4% in the plane and +2.1% along its normal", "values": {"valence_offset_eV": 0.79, "conduction_offset_eV": 0.7, "work_of_separation_J_per_m2": 1.42, "shortest_distance_across_A": 2.44, "interface_dipole_eV": 0.32, "alignment": "staggered (type II), with the lower conduction edge in GaAs and the higher valence edge in CaZn₂As₂"}, "standard_errors": {}, "definitions": {"valence_offset_eV": "The film's valence edge less the substrate's.", "conduction_offset_eV": "The film's conduction edge less the substrate's.", "work_of_separation_J_per_m2": "The energy to part the interface into two relaxed slabs, with the film still strained.", "shortest_distance_across_A": "The shortest distance between an atom of the substrate and one of the film.", "interface_dipole_eV": "How far joining raises the film's levels against the substrate's, from where a common vacuum level puts them."}, "search": ["the learned potential PET-MAD, with D3's dispersion, relaxed 32 placings of 2 pairs of endings, and has a work of separation of 1.51 J/m² for this one", "GaAs(111)B is made neutral by a partly filled outer plane, and ends, before relaxing and in 4 cells of its face, in Ga, As₄ at 2.4 Å", "CaZn₂As₂ ends, before relaxing and in one cell of its face, in Zn, As at 0.8 Å, Ca at 2.6 Å"], "other_endings": ["in the same DFT with GaAs ending in As₃, Ga₄ at 0.8 Å, which ranks 0.71 J/m² behind: valence offset +0.41 eV, conduction offset +0.32 eV, dipole −1.06 eV and work of separation 0.83 J/m²"], "bonding": "shortest distance across 2.44 Å (As–Ga, the film's atom first); contacts within 1.17 times their covalent radii and 0.7 Å of both atoms' shortest: As–Ga 5.4 per nm² at 2.44–2.45 Å, Zn–Ga 1.8 per nm² at 2.45 Å, Zn–As 10.9 per nm² at 2.61–2.64 Å", "structure": {"cell_A": [[7.99, 0.0, 0.0], [-3.995, 6.919, 0.0], [0.0, 0.0, 64.0]], "symbols": "Ga Ga Ga As As As As Ga Ga Ga Ga As As As As Ga Ga Ga Ga As As As As Ga Ga Ga Ga As As As As Ga Ga Ga Ga As As As As Ga Ga Ga Ga As As As As Ga Ga Ga Ga As As As As Ga Zn As Ca As Zn Zn As Ca As Zn Zn As Ca As Zn Zn As Ca As Zn Zn As Ca As Zn Zn As Ca As Zn Zn As Ca As Zn Zn As Ca As Zn Zn As Ca As Zn Zn As Ca As Zn Zn As Ca As Zn Zn As Ca As Zn Zn As Ca As Zn Zn As Ca As Zn Zn As Ca As Zn Zn As Ca As Zn", "substrate_atoms": 56, "positions_from_the_learned_potential_A": [[2.15, 5.67, 7.59], [3.99, 2.48, 7.59], [-2.15, 5.67, 7.59], [-1.75, 3.31, 7.68], [-0.0, 0.29, 7.68], [1.74, 3.31, 7.68], [-0.0, 6.91, 7.74], [0.0, 0.0, 10.16], [-1.99, 3.45, 10.16], [0.0, 6.92, 10.23], [1.99, 3.45, 10.16], [0.0, 4.6, 11.02], [1.99, 1.16, 11.02], [4.0, 4.61, 11.01], [6.0, 1.15, 11.02], [2.0, 1.15, 13.46], [-0.0, 4.61, 13.46], [5.99, 1.15, 13.46], [3.99, 4.61, 13.46], [2.0, 5.77, 14.28], [3.99, 2.31, 14.28], [-2.0, 5.77, 14.28], [-0.0, 2.31, 14.28], [3.99, 2.31, 16.72], [2.0, 5.77, 16.72], [0.0, 2.31, 16.72], [-2.0, 5.77, 16.72], [0.0, 0.0, 17.54], [5.99, 3.46, 17.54], [3.99, 0.0, 17.54], [2.0, 3.46, 17.54], [5.99, 3.46, 19.98], [0.0, 0.0, 19.98], [2.0, 3.46, 19.98], [3.99, 0.0, 19.98], [2.0, 1.15, 20.8], [-0.0, 4.61, 20.8], [5.99, 1.15, 20.8], [3.99, 4.61, 20.8], [-0.0, 4.61, 23.25], [2.0, 1.15, 23.25], [3.99, 4.61, 23.25], [5.99, 1.15, 23.25], [4.0, 2.3, 24.1], [2.0, 5.77, 24.1], [-0.0, 2.3, 24.1], [-2.0, 5.76, 23.93], [1.99, 5.73, 26.57], [3.96, 2.32, 26.57], [-2.0, 5.76, 26.28], [0.03, 2.32, 26.57], [-2.0, 3.47, 27.4], [-3.98, 6.91, 27.4], [1.99, 3.46, 27.44], [-0.02, 6.91, 27.4], [1.98, 3.45, 29.91], [-2.01, 5.76, 56.41], [-0.02, 6.91, 55.97], [1.98, 1.14, 54.0], [-2.01, 5.76, 52.16], [-0.01, 6.91, 51.35], [-2.01, 5.76, 49.57], [-0.01, 6.91, 48.75], [1.98, 1.14, 46.91], [-2.01, 5.76, 45.07], [-0.01, 6.91, 44.24], [-2.01, 5.76, 42.46], [-0.01, 6.91, 41.64], [1.98, 1.14, 39.8], [-2.01, 5.76, 37.96], [-0.01, 6.91, 37.14], [-2.01, 5.76, 35.35], [-0.01, 6.91, 34.54], [1.98, 1.19, 32.7], [-2.01, 5.76, 31.04], [4.05, 0.03, 29.97], [1.98, 5.76, 56.41], [3.98, 6.91, 55.97], [5.98, 1.14, 54.0], [1.98, 5.76, 52.16], [3.98, 6.91, 51.35], [1.98, 5.76, 49.57], [3.98, 6.91, 48.75], [5.98, 1.14, 46.91], [1.98, 5.76, 45.07], [3.98, 6.91, 44.24], [1.98, 5.76, 42.46], [3.98, 6.91, 41.64], [5.98, 1.14, 39.8], [1.98, 5.76, 37.96], [3.98, 6.91, 37.14], [1.98, 5.76, 35.35], [3.98, 6.91, 34.54], [5.98, 1.15, 32.66], [1.99, 5.74, 30.82], [7.91, 0.03, 29.97], [-0.01, 2.3, 56.41], [1.98, 3.45, 55.97], [-0.01, 4.6, 54.0], [-0.01, 2.3, 52.16], [1.98, 3.45, 51.35], [-0.01, 2.3, 49.57], [1.98, 3.45, 48.75], [-0.01, 4.6, 46.91], [-0.01, 2.3, 45.07], [1.98, 3.45, 44.24], [-0.01, 2.3, 42.46], [1.98, 3.45, 41.64], [-0.01, 4.6, 39.8], [-0.01, 2.3, 37.96], [1.98, 3.45, 37.14], [-0.01, 2.3, 35.35], [1.98, 3.45, 34.57], [0.03, 4.58, 32.7], [0.01, 2.31, 30.83], [-2.01, 5.76, 28.71], [3.98, 2.3, 56.41], [5.98, 3.45, 55.97], [3.98, 4.6, 54.0], [3.98, 2.3, 52.16], [5.98, 3.45, 51.35], [3.98, 2.3, 49.57], [5.98, 3.45, 48.75], [3.98, 4.6, 46.91], [3.98, 2.3, 45.07], [5.98, 3.45, 44.24], [3.98, 2.3, 42.46], [5.98, 3.45, 41.64], [3.98, 4.6, 39.8], [3.98, 2.3, 37.96], [5.98, 3.45, 37.14], [3.98, 2.3, 35.35], [5.98, 3.45, 34.54], [3.94, 4.58, 32.7], [3.96, 2.31, 30.83], [5.98, 3.38, 29.98]], "relaxed_positions_A": [[2.15, 5.67, 7.59], [3.99, 2.48, 7.59], [-2.15, 5.67, 7.59], [-1.75, 3.31, 7.68], [-0.0, 0.29, 7.68], [1.74, 3.31, 7.68], [-0.0, 6.91, 7.74], [0.0, 0.0, 10.16], [-1.99, 3.45, 10.16], [0.0, 6.92, 10.23], [1.99, 3.45, 10.16], [0.0, 4.6, 11.02], [1.99, 1.16, 11.02], [4.0, 4.61, 11.01], [6.0, 1.15, 11.02], [2.0, 1.15, 13.46], [0.0, 4.61, 13.46], [5.99, 1.15, 13.46], [3.99, 4.61, 13.46], [2.0, 5.77, 14.28], [3.99, 2.31, 14.28], [-2.0, 5.77, 14.28], [0.0, 2.31, 14.28], [3.99, 2.31, 16.72], [2.0, 5.77, 16.72], [0.0, 2.31, 16.72], [-2.0, 5.77, 16.72], [0.0, 0.0, 17.54], [5.99, 3.46, 17.54], [3.99, 0.0, 17.54], [2.0, 3.46, 17.54], [5.99, 3.46, 19.98], [0.0, 0.0, 19.98], [2.0, 3.46, 19.98], [3.99, 0.0, 19.98], [2.0, 1.15, 20.8], [0.0, 4.61, 20.8], [5.99, 1.15, 20.8], [3.99, 4.61, 20.8], [0.0, 4.61, 23.25], [2.0, 1.15, 23.25], [3.99, 4.61, 23.25], [5.99, 1.15, 23.25], [4.0, 2.3, 24.11], [2.0, 5.77, 24.1], [-0.0, 2.31, 24.1], [-2.0, 5.77, 23.92], [1.99, 5.74, 26.58], [3.96, 2.32, 26.58], [-2.0, 5.77, 26.26], [0.02, 2.32, 26.58], [-2.01, 3.49, 27.39], [-3.98, 6.91, 27.39], [1.98, 3.46, 27.44], [-0.04, 6.91, 27.39], [1.98, 3.46, 29.92], [-2.01, 5.76, 56.44], [-0.01, 6.91, 56.0], [1.99, 1.15, 54.03], [-2.01, 5.76, 52.2], [-0.01, 6.91, 51.38], [-2.0, 5.76, 49.6], [-0.01, 6.91, 48.78], [1.99, 1.15, 46.94], [-2.0, 5.76, 45.1], [-0.01, 6.91, 44.27], [-2.0, 5.76, 42.49], [-0.01, 6.91, 41.67], [1.99, 1.15, 39.83], [-2.0, 5.76, 37.99], [-0.01, 6.91, 37.17], [-2.0, 5.76, 35.38], [-0.0, 6.91, 34.56], [1.99, 1.19, 32.74], [-2.02, 5.77, 31.03], [4.04, 0.03, 30.0], [1.99, 5.76, 56.44], [3.99, 6.91, 56.0], [5.98, 1.15, 54.03], [1.99, 5.76, 52.2], [3.99, 6.91, 51.38], [1.99, 5.76, 49.6], [3.99, 6.91, 48.78], [5.98, 1.15, 46.94], [1.99, 5.76, 45.1], [3.99, 6.91, 44.27], [1.99, 5.76, 42.49], [3.99, 6.91, 41.67], [5.98, 1.15, 39.83], [1.99, 5.76, 37.99], [3.99, 6.91, 37.17], [1.99, 5.76, 35.38], [3.99, 6.91, 34.56], [5.98, 1.15, 32.7], [1.98, 5.74, 30.82], [7.92, 0.03, 30.01], [-0.01, 2.3, 56.44], [1.99, 3.45, 56.0], [-0.01, 4.61, 54.03], [-0.01, 2.3, 52.2], [1.99, 3.45, 51.38], [-0.01, 2.3, 49.6], [1.99, 3.45, 48.78], [-0.01, 4.61, 46.94], [-0.01, 2.3, 45.1], [1.99, 3.45, 44.27], [-0.01, 2.3, 42.49], [1.99, 3.45, 41.67], [-0.01, 4.61, 39.83], [-0.01, 2.3, 37.99], [1.99, 3.45, 37.17], [-0.01, 2.3, 35.38], [1.99, 3.45, 34.59], [0.03, 4.59, 32.74], [0.01, 2.32, 30.82], [-2.02, 5.77, 28.72], [3.99, 2.3, 56.44], [5.98, 3.45, 56.0], [3.99, 4.61, 54.03], [3.99, 2.3, 52.2], [5.98, 3.45, 51.38], [3.99, 2.3, 49.6], [5.99, 3.45, 48.78], [3.99, 4.61, 46.94], [3.99, 2.3, 45.1], [5.98, 3.45, 44.27], [3.99, 2.3, 42.49], [5.99, 3.45, 41.67], [3.99, 4.61, 39.83], [3.99, 2.3, 37.99], [5.98, 3.45, 37.17], [3.99, 2.3, 35.38], [5.99, 3.45, 34.56], [3.95, 4.58, 32.74], [3.96, 2.32, 30.81], [5.98, 3.39, 30.0]], "largest_force_eV_per_A": 0.038}, "notes_on_the_results": {"known_limit": "The crystals have begun to react or mix, which the values include, where atoms have lost at least half of their shortest bonds to their own crystal and are bonded to the other: 1 Zn of CaZn₂As₂ (from As to Ga). Where a line on other endings gives only their values, their warnings weren't printed. Such an ending may have a field, charge in its bands, next to no gap or rearranged atoms, as about half of those in a test of junctions did. Our DFT code often warns that a k-mesh, which is shifted off Γ, lacks the crystal's symmetry. For 107 bulk crystals with that warning, the HSE06 gaps were within 0.1 eV of VASP's. Its effect on the slabs is untested.", "warnings": ["Alone, the slab of GaAs has states deep in its gap, as a face that isn't fully reconstructed does. Its bare levels, the dipole and the work may therefore be far from a real surface's.", "The interface has rearranged, moving an atom of Zn in CaZn₂As₂ by 4.8 Å. The work includes that, and another search could end elsewhere."]}, "run_times": ["structure search with the learned potential PET-MAD and D3 (136 atoms): 371 s on 16 vCPUs (AMD EPYC).", "r²SCAN+rVV10 potentials and edges of a bulk crystal in our DFT code, 2 runs (2 to 5 atoms): 8 to 9 s each on 16 vCPUs (Intel Xeon).", "HSE06 band edges of a bulk crystal in our DFT code, 2 runs (2 to 5 atoms): 11 to 12 s each on 16 vCPUs (Intel Xeon).", "r²SCAN+rVV10 relaxation of a slab in our DFT code, 5 runs (56 to 136 atoms): 34 to 283 s each on 16 vCPUs (AMD EPYC, Intel Xeon).", "r²SCAN+rVV10 single point of a slab in our DFT code, 5 runs (56 to 136 atoms): 59 to 347 s each on 16 vCPUs (AMD EPYC)."]}